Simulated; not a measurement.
{"material": "R32 Ni₃Se₂(10-11) on Imma Zn₂SnO₄(001) [spinel (100)]", "family": "metals on semiconductors and insulators", "design": {"substrate": "Zn2SnO4", "film": "Ni3Se2", "fit": 1}, "method": "One abrupt interface between two stoichiometric slabs in vacuum, at 0 K, with the film strained to the substrate. Indices are on the axes of each space group's standard setting. Each crystal was relaxed beforehand in r²SCAN+rVV10 in VASP. The learned potential PET-MAD ranked its faces and endings, and with D3 chose the arrangement, and but for magnetic metals and some other magnets set the film's thinning and inner displacements and each slab's far face, which DFT holds as they are. r²SCAN+rVV10 in our DFT code (PAW, 480 eV, dipole correction) relaxed up to 6 Å on each side of the interface, and the same atoms of each slab alone, for up to three pairs of endings. The values are those of the pair with the highest work of separation less the cost of its two cuts, which is the potential's less what the bare slabs gain in DFT. That pair's bare substrate is then looked up in a table, made once beforehand, of the slabs that this library's calculations relaxed for the same cut of that face. The lowest in the same cell and on the same k-mesh is taken, unless one on another mesh, or in a smaller cell that tiles this one, is clearly lower. Any with more paired anions is passed over. The table's slab is run as it stands, in this cell and on this k-mesh, and here it's 0.09 J/m² lower than the search's own. So the work of separation, the substrate's bare levels and the dipole are that slab's. The bare film is the search's own, and may not be its lowest. The field that carries the joined cell's band edges to the interface is still fitted with the search's own slab. Band edges are those of the unstrained bulk crystals in HSE06, plus any spin–orbit shift, lined up by the atoms' potentials in each slab's middle, and followed to the interface along any field there. The spin–orbit shifts of Zn₂SnO₄ are from r²SCAN in VASP.", "check_against_measurements": {"summary": "The barriers were compared with published measurements on 249 pairs, whatever face was measured and with a pair's two barriers related by its measured gap, and were 0.45 eV off for electrons and 0.53 for holes (root mean square), with the largest misses on wide gaps. Their differences between two substrates under one metal beat predicting none, though for electrons only narrowly without the gaps of over 5 eV, but those between two metals on one substrate didn't: they were 0.44 eV off against 0.38, though 70% of those measured at 0.2 eV or more had the right sign. The works were compared with those of 62 pairs, mostly from liquid drops on ceramics or glass and then raised by 28% (the median by which the solid metals' calculated surface energies exceed their liquids' measured surface tensions), and were 0.76 J/m² too high on average, most of all on nitrides, SiC and diamond, and their differences were worse than predicting none (1.04 against 0.54 J/m²). The dipole is unchecked. Where two metals' barriers were calculated to differ by 0.65 eV or more, the measured difference was typically a third of that, so a ranking of metals is the calculation's, and may not hold in real contacts. The 25 electron barriers that were calculated at 0.6 eV or less, with 1.5 eV or more for holes, were 0.5 eV too low on average. About a fifth of the library was added after this comparison: most of its magnets, ordered alloys and semimetals, every crystal of over 24 atoms, and those with Pr, Nd or a noble gas. Eleven electron barriers with those metals, seven of them Cr's, were then 0.77 eV off, or 0.43 without Cr on BN, which was 2.2 eV too low. Three more were stopped unfinished.", "properties": {"electron barrier": {"bar": "missed, with an error in a change of substrate of 0.63 eV, against a bar of 0.40 and 1.31 for predicting no change", "least_change_taken_as_resolved": "0.65 eV"}, "hole barrier": {"bar": "missed, with an error in a change of substrate of 0.80 eV, against a bar of 0.40 and 1.71 for predicting no change", "least_change_taken_as_resolved": "0.8 eV"}}, "failed": {"a barrier's change between two metals on one substrate": "an error of 0.44 eV, against a bar of 0.40 and 0.38 for predicting no change", "work of separation": "an error in a change of 1.04 J/m², against a bar of 0.45 and 0.54 for predicting no change"}}, "known_limit": "Against measurements of liquid metals on crystals with a gap, this method's works of separation did worse than predicting no change. They are those of ideal, clean faces, and can be many times the measured ones, above all on diamond, SiC and nitrides. Our DFT code often warns that a k-mesh, which is shifted off Γ, lacks the crystal's symmetry. For 107 bulk crystals with that warning, the HSE06 gaps were within 0.1 eV of VASP's. Its effect on the slabs is untested.", "warnings": ["Zn₂SnO₄ is a small ordered cell, which stands for a crystal whose mixed atoms are usually disordered. Its gap and band edges may differ from a random one's by a few tenths of an eV.", "Nothing tests how far the two crystals would react in time, or whether this interface could be grown. Other faces, endings or oxygen contents can give very different values."], "caution": "Some of these results are doubtful; see the notes after them.", "substrate": {"formula": "Zn2SnO4", "space_group": "Imma", "lattice_lengths_A": [5.984, 6.236, 8.66], "face": "(001)", "cells_in_the_ending": 1, "outer_planes_before_relaxing": "Zn, Zn₂O₄ at 0.9 Å, Zn at 1.9 Å", "on_the_relaxed_bare_face": "each element's outermost atom lies at a depth of 0.0 Å for O, 0.3 Å for Zn and 2.9 Å for Sn", "hse06_gap_eV": 2.82, "r2scan_rvv10_gap_without_spin_orbit_coupling_eV": 1.53, "spin_orbit_coupling_included": true, "bare_ionisation_energy_eV": 6.51, "bare_electron_affinity_eV": 3.7}, "film": {"formula": "Ni3Se2", "space_group": "R32", "lattice_lengths_A": [5.96, 5.96, 7.173], "face": "(10-11)", "cells_in_the_ending": 1, "outer_planes_before_relaxing": "NiSe, Ni at 1.1 Å, NiSe at 2.1 Å", "on_the_relaxed_bare_face": "each element's outermost atom lies at a depth of 0.0 Å for Se and 0.3 Å for Ni", "note": "The lattice lengths are the unstrained crystal's, and the bare levels the strained film's.", "bare_work_function_eV": 4.63}, "fit": "2 cells of Ni₃Se₂(10-11) on 1 of Zn₂SnO₄(001), with [10-1-2] along [100], in 37.3 Å² and 114 atoms; the film is strained by +4.6% and +1.6% in the plane and −2.7% along its normal", "values": {"electron_barrier_eV": 0.49, "hole_barrier_eV": 2.32, "work_of_separation_J_per_m2": 0.93, "shortest_distance_across_A": 1.96, "interface_dipole_eV": 0.44}, "standard_errors": {}, "definitions": {"electron_barrier_eV": "The substrate's conduction edge less the Fermi level.", "hole_barrier_eV": "The Fermi level less the substrate's valence edge.", "work_of_separation_J_per_m2": "The energy to part the interface into two relaxed slabs, with the film still strained.", "shortest_distance_across_A": "The shortest distance between an atom of the substrate and one of the film.", "interface_dipole_eV": "How far joining raises the film's levels against the substrate's, from where a common vacuum level puts them."}, "search": ["the learned potential PET-MAD, with D3's dispersion, relaxed 32 placings of 2 pairs of endings, and has a work of separation of 1.17 J/m² for this one, against its own bare slabs", "Zn₂SnO₄ ends, before relaxing and in one cell of its face, in Zn, Zn₂O₄ at 0.9 Å, Zn at 1.9 Å", "Ni₃Se₂ ends, before relaxing and in one cell of its face, in NiSe, Ni at 1.1 Å, NiSe at 2.1 Å", "Zn₂SnO₄'s indices are on its ordered cell's axes, and its (001) is the (100) face of its parent spinel", "Ni₃Se₂ is chiral, and the search may have laid it in either hand"], "other_endings": ["with Zn₂SnO₄ ending in Sn₂O₄, Zn at 1.2 Å, Zn₂O₄ at 2.2 Å, the search's own cells rank 0.20 J/m² behind in the same DFT, and that pair was taken no further"], "bonding": "shortest distance across 1.96 Å (Ni–O, the film's atom first); contacts within 1.17 times their covalent radii and 0.7 Å of both atoms' shortest: Ni–O 2.7 per nm² at 1.96 Å, Se–Zn 5.4 per nm² at 2.64–2.68 Å, Ni–Zn 2.7 per nm² at 2.74 Å", "structure": {"cell_A": [[5.984, 0.0, 0.0], [0.0, 6.236, 0.0], [0.0, 0.0, 50.4]], "symbols": "O O Sn Sn O O Zn O O Zn Zn O O Zn O O Sn Sn O O Zn O O Zn Zn O O Zn O O Sn Sn O O Zn O O Zn Zn O O Zn O O Sn Sn O O Zn O O Zn Zn O O Zn O O Sn Sn O O Zn O O Zn Zn O O Zn O O Sn Sn O O Zn O O Zn Zn O O Zn Se Ni Ni Ni Se Se Ni Ni Ni Se Se Ni Ni Ni Se Se Ni Ni Ni Se Se Ni Ni Ni Se Se Ni Ni Ni Se", "substrate_atoms": 84, "positions_from_the_learned_potential_A": [[4.64, 4.68, 6.87], [1.34, 4.68, 6.87], [5.98, 6.23, 7.08], [5.98, 3.12, 7.08], [1.32, 1.56, 6.94], [4.66, 1.56, 6.94], [2.99, 4.67, 8.05], [5.98, 0.1, 9.09], [5.98, 3.01, 9.09], [1.52, 1.56, 9.08], [4.45, 1.56, 9.08], [2.99, 3.03, 9.21], [2.99, 0.08, 9.2], [5.98, 4.68, 10.12], [1.6, 1.56, 11.25], [4.38, 1.56, 11.25], [2.99, 3.12, 11.26], [2.99, 6.24, 11.26], [4.38, 4.68, 11.3], [1.6, 4.68, 11.3], [0.0, 1.56, 12.48], [2.99, 3.22, 13.3], [2.99, 6.13, 13.3], [4.49, 4.68, 13.42], [1.5, 4.68, 13.42], [0.0, 6.13, 13.55], [0.0, 3.22, 13.55], [2.99, 1.56, 14.37], [4.59, 4.68, 15.58], [1.4, 4.68, 15.58], [0.0, 0.0, 15.59], [0.0, 3.12, 15.59], [1.4, 1.56, 15.59], [4.59, 1.56, 15.59], [2.99, 4.68, 16.81], [0.0, 0.11, 17.63], [0.0, 3.01, 17.63], [1.5, 1.56, 17.75], [4.49, 1.56, 17.75], [2.99, 3.01, 17.88], [2.99, 0.11, 17.88], [0.0, 4.68, 18.7], [1.59, 1.56, 19.91], [4.39, 1.56, 19.91], [2.99, 3.12, 19.92], [2.99, 0.0, 19.92], [4.39, 4.68, 19.92], [1.59, 4.68, 19.92], [0.0, 1.56, 21.14], [2.99, 3.22, 21.96], [2.99, 6.13, 21.96], [4.49, 4.68, 22.08], [1.5, 4.68, 22.08], [0.0, 6.13, 22.21], [0.0, 3.22, 22.21], [2.99, 1.56, 23.02], [4.59, 4.68, 24.24], [1.4, 4.68, 24.24], [0.0, 0.0, 24.25], [0.0, 3.12, 24.25], [1.4, 1.56, 24.25], [4.59, 1.56, 24.25], [2.99, 4.68, 25.47], [5.98, 0.11, 26.29], [5.98, 3.01, 26.29], [1.49, 1.57, 26.41], [4.48, 1.54, 26.39], [3.01, 3.0, 26.52], [2.97, 0.11, 26.53], [5.97, 4.68, 27.33], [1.61, 1.58, 28.6], [4.39, 1.54, 28.6], [3.05, 3.14, 28.54], [2.95, 6.23, 28.56], [4.38, 4.71, 28.55], [1.58, 4.63, 28.57], [5.93, 1.3, 29.85], [3.14, 3.37, 30.6], [2.82, 6.19, 30.62], [4.36, 4.84, 30.86], [1.3, 4.53, 30.67], [5.89, 5.85, 30.81], [0.62, 2.6, 31.2], [2.38, 1.7, 31.35], [1.15, 1.68, 43.53], [4.98, 2.64, 43.25], [2.67, 3.28, 42.44], [3.52, 5.52, 41.36], [4.14, 1.63, 41.38], [1.3, 1.6, 39.36], [4.99, 2.41, 39.36], [2.74, 3.22, 38.34], [3.5, 5.53, 37.33], [4.19, 1.6, 37.31], [1.26, 1.63, 35.24], [4.99, 2.39, 35.27], [2.76, 3.19, 34.22], [0.44, 2.46, 33.12], [4.24, 1.56, 33.24], [4.14, 4.8, 43.53], [1.99, 5.76, 43.25], [5.67, 0.16, 42.44], [0.53, 2.4, 41.36], [1.15, 4.75, 41.38], [4.3, 4.71, 39.36], [2.0, 5.53, 39.36], [5.73, 0.1, 38.34], [0.49, 2.42, 37.32], [1.19, 4.71, 37.34], [4.29, 4.69, 35.3], [1.99, 5.54, 35.36], [5.75, 0.06, 34.26], [3.47, 5.61, 33.35], [1.29, 4.74, 33.32]], "relaxed_positions_A": [[4.64, 4.68, 6.87], [1.34, 4.68, 6.87], [5.98, 6.23, 7.08], [5.98, 3.12, 7.08], [1.32, 1.56, 6.94], [4.66, 1.56, 6.94], [2.99, 4.67, 8.05], [5.98, 0.1, 9.09], [5.98, 3.01, 9.09], [1.52, 1.56, 9.08], [4.45, 1.56, 9.08], [2.99, 3.03, 9.21], [2.99, 0.08, 9.2], [5.98, 4.68, 10.12], [1.6, 1.56, 11.25], [4.38, 1.56, 11.25], [2.99, 3.12, 11.26], [2.99, 6.24, 11.26], [4.38, 4.68, 11.3], [1.6, 4.68, 11.3], [0.0, 1.56, 12.48], [2.99, 3.22, 13.3], [2.99, 6.13, 13.3], [4.49, 4.68, 13.42], [1.5, 4.68, 13.42], [0.0, 6.13, 13.55], [0.0, 3.22, 13.55], [2.99, 1.56, 14.37], [4.59, 4.68, 15.58], [1.4, 4.68, 15.58], [0.0, 0.0, 15.59], [0.0, 3.12, 15.59], [1.4, 1.56, 15.59], [4.59, 1.56, 15.59], [2.99, 4.68, 16.81], [0.0, 0.11, 17.63], [0.0, 3.01, 17.63], [1.5, 1.56, 17.75], [4.49, 1.56, 17.75], [2.99, 3.01, 17.88], [2.99, 0.11, 17.88], [0.0, 4.68, 18.7], [1.59, 1.56, 19.91], [4.39, 1.56, 19.91], [2.99, 3.12, 19.92], [2.99, 0.0, 19.92], [4.39, 4.68, 19.92], [1.59, 4.68, 19.92], [0.0, 1.56, 21.14], [2.99, 3.22, 21.96], [2.99, 6.13, 21.96], [4.49, 4.68, 22.08], [1.5, 4.68, 22.08], [0.0, 6.13, 22.21], [0.0, 3.22, 22.21], [2.99, 1.56, 23.02], [4.59, 4.68, 24.24], [1.4, 4.68, 24.24], [0.0, 0.0, 24.25], [0.0, 3.12, 24.25], [1.4, 1.56, 24.25], [4.59, 1.56, 24.25], [2.99, 4.68, 25.47], [5.98, 0.11, 26.28], [5.98, 3.01, 26.28], [1.49, 1.58, 26.42], [4.48, 1.54, 26.4], [3.01, 3.0, 26.52], [2.97, 0.11, 26.53], [5.97, 4.68, 27.34], [1.61, 1.59, 28.58], [4.39, 1.54, 28.59], [3.05, 3.14, 28.54], [2.95, 6.23, 28.56], [4.37, 4.71, 28.53], [1.58, 4.64, 28.56], [5.93, 1.31, 29.85], [3.14, 3.37, 30.59], [2.82, 6.21, 30.61], [4.34, 4.86, 30.9], [1.28, 4.52, 30.65], [5.89, 5.85, 30.77], [0.61, 2.6, 31.2], [2.38, 1.71, 31.38], [1.11, 1.67, 43.53], [4.95, 2.62, 43.26], [2.64, 3.26, 42.45], [3.48, 5.5, 41.37], [4.11, 1.61, 41.38], [1.27, 1.58, 39.36], [4.95, 2.4, 39.36], [2.7, 3.21, 38.35], [3.47, 5.51, 37.34], [4.15, 1.58, 37.32], [1.26, 1.64, 35.24], [4.98, 2.36, 35.27], [2.77, 3.18, 34.19], [0.47, 2.45, 33.14], [4.25, 1.54, 33.23], [4.1, 4.79, 43.53], [1.96, 5.74, 43.26], [5.63, 0.14, 42.45], [0.49, 2.39, 41.37], [1.12, 4.73, 41.38], [4.26, 4.7, 39.36], [1.96, 5.52, 39.36], [5.7, 0.09, 38.35], [0.46, 2.4, 37.32], [1.16, 4.7, 37.35], [4.29, 4.66, 35.31], [1.97, 5.55, 35.37], [5.76, 0.04, 34.28], [3.48, 5.59, 33.39], [1.3, 4.75, 33.32]], "largest_force_eV_per_A": 0.046}, "notes_on_the_results": {"warnings": ["Alone, the slab of Zn₂SnO₄ has rearranged, moving an atom of Zn by 2.3 Å. Its bare levels are that slab's, and the work is measured against it.", "The method joins the film to the table's slab again only where under 0.5 J/m² of work is left, so this joined cell is the search's own, and may not be the lowest. A lower one would have a higher work, and could have another line-up and dipole.", "The comparison with measurements had each search's own bare slabs and joined cell, so it doesn't test a work that is found this way."]}, "run_times": ["structure search with the learned potential PET-MAD and D3 (114 atoms): 236 s on 16 vCPUs (Intel Xeon).", "r²SCAN+rVV10 potentials and edges of a bulk crystal in our DFT code (14 atoms): 10 s on 16 vCPUs (AMD EPYC).", "HSE06 band edges of a bulk crystal in our DFT code (14 atoms): 15 s on 16 vCPUs (AMD EPYC).", "r²SCAN+rVV10 relaxation of a slab in our DFT code, 5 runs (30 to 114 atoms): 56 to 972 s each on 16 vCPUs (Intel Xeon).", "r²SCAN+rVV10 single point of a slab in our DFT code, 5 runs (30 to 114 atoms): 67 to 282 s each on 16 vCPUs (Intel Xeon).", "r²SCAN+rVV10 single point of the table's slab in our DFT code (84 atoms): 90 s on 16 vCPUs (AMD EPYC).", "HSE06 band edges of Zn₂SnO₄, at listed points and over the zone, in our DFT code (14 atoms): 13 s on 16 vCPUs (Intel Xeon)."]}